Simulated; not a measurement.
{"material": "Pnma MoO₃(100) on Ia-3 Ho₂O₃(100)", "family": "junctions of semiconductors and insulators", "design": {"substrate": "Ho2O3", "film": "MoO3", "fit": 1}, "method": "One abrupt interface between two stoichiometric slabs in vacuum, at 0 K, with the film strained to the substrate. Indices are on the axes of each space group's standard setting. Each crystal was relaxed beforehand in r²SCAN+rVV10 in VASP. The learned potential PET-MAD ranked its faces and endings, and with D3 chose the arrangement, and but for magnetic metals and some other magnets set the film's thinning and inner displacements and each slab's far face, which DFT holds as they are. r²SCAN+rVV10 in our DFT code (PAW, 480 eV, dipole correction) relaxed up to 6 Å on each side of the interface, and the same atoms of each slab alone, for up to three pairs of endings. The values are those of the pair with the highest work of separation less the cost of its two cuts, which is the potential's less what the bare slabs gain in DFT. Band edges are those of the unstrained bulk crystals in HSE06, plus any spin–orbit shift from r²SCAN in VASP, lined up by the atoms' potentials in each slab's middle, and followed to the interface along any field there.", "check_against_measurements": {"summary": "The valence offsets were compared with published measurements on 103 pairs, whatever face was measured, and the conduction offsets on 40, many of them derived from measured gaps. They were 0.91 and 0.93 eV off (root mean square). Half of the valence offsets were within 0.38 eV, but 19 missed by over 1 eV, and the worst by 3.9 eV. Sorted afterwards, those with a face that is said to be made neutral by a partly filled plane, or with a warning of a field, did no better than predicting no change, and those with a gap of over 6 eV were about 1.2 eV off. The work and the dipole are unchecked. About a fifth of the library was added after this comparison: most of its magnets, ordered alloys and semimetals, every crystal of over 24 atoms, and those with Pr, Nd or a noble gas.", "properties": {"valence offset": {"bar": "missed, with a mean error in a change of 0.92 eV, against a bar of 0.35 and 1.76 for predicting no change", "least_change_taken_as_resolved": "0.95 eV"}, "conduction offset": {"bar": "missed, with a mean error in a change of 0.70 eV, against a bar of 0.35 and 1.42 for predicting no change", "least_change_taken_as_resolved": "0.95 eV"}}}, "known_limit": "Where our DFT code holds a lanthanide's 4f shell in the core, it uses pslibrary's PAW files with an added f projector. That projector was set by agreement with VASP, so a repeat in VASP isn't wholly independent.", "warnings": ["The 4f electrons of Ho are held in the core, as for a trivalent atom, by pslibrary's PAW files with an added f projector that was set by agreement with VASP.", "Only those faces of Ho₂O₃ that have small cells were tried, so it may have one of lower energy.", "Nothing tests how far the two crystals would react in time, or whether this interface could be grown. Other faces, endings or oxygen contents can give very different values."], "caution": "Some of these results are doubtful; see the notes after them.", "substrate": {"formula": "Ho2O3", "space_group": "Ia-3", "lattice_lengths_A": [10.5, 10.5, 10.5], "face": "(100)", "cells_in_the_ending": 1, "outer_planes_before_relaxing": "O₂, Ho₂ at 1.3 Å, Ho₂ at 1.6 Å, O₆ at 2.4 Å (the cut goes through a plane of O₈, and leaves it partly filled, with O₂)", "on_the_relaxed_bare_face": "each element's outermost atom lies at a depth of 0.0 Å for O and 1.1 Å for Ho", "hse06_gap_eV": 5.54, "r2scan_rvv10_gap_without_spin_orbit_coupling_eV": 4.48, "spin_orbit_coupling_included": true, "bare_ionisation_energy_eV": 7.54, "bare_electron_affinity_eV": 2.01}, "film": {"formula": "MoO3", "space_group": "Pnma", "lattice_lengths_A": [13.616, 3.687, 3.901], "face": "(100)", "cells_in_the_ending": 1, "outer_planes_before_relaxing": "O, MoO at 1.8 Å, O at 2.2 Å", "on_the_relaxed_bare_face": "each element's outermost atom lies at a depth of 0.0 Å for O and 1.7 Å for Mo", "note": "The lattice lengths are the unstrained crystal's, and the bare levels the strained film's.", "hse06_gap_eV": 3.2, "r2scan_rvv10_gap_without_spin_orbit_coupling_eV": 2.25, "spin_orbit_coupling_included": true, "bare_ionisation_energy_eV": 9.46, "bare_electron_affinity_eV": 6.26}, "fit": "8 cells of MoO₃(100) on 1 of Ho₂O₃(100), with [01-1] along [001], in 110.2 Å² and 352 atoms; the film is strained by +0.7% and −4.9% in the plane and +2.0% along its normal", "values": {"valence_offset_eV": -0.04, "conduction_offset_eV": -2.38, "work_of_separation_J_per_m2": 1.19, "shortest_distance_across_A": 1.78, "interface_dipole_eV": 1.88, "alignment": "between types I and II, as the two valence edges are nearly level"}, "standard_errors": {}, "definitions": {"valence_offset_eV": "The film's valence edge less the substrate's.", "conduction_offset_eV": "The film's conduction edge less the substrate's.", "work_of_separation_J_per_m2": "The energy to part the interface into two relaxed slabs, with the film still strained.", "shortest_distance_across_A": "The shortest distance between an atom of the substrate and one of the film.", "interface_dipole_eV": "How far joining raises the film's levels against the substrate's, from where a common vacuum level puts them."}, "search": ["the learned potential PET-MAD, with D3's dispersion, relaxed 96 placings of 2 pairs of endings, and has a work of separation of 1.15 J/m² for this one", "Ho₂O₃ ends, before relaxing and in one cell of its face, in O₂, Ho₂ at 1.3 Å, Ho₂ at 1.6 Å, O₆ at 2.4 Å (the cut goes through a plane of O₈, and leaves it partly filled, with O₂)", "MoO₃ ends, before relaxing and in one cell of its face, in O, MoO at 1.8 Å, O at 2.2 Å", "the potential has no spin, and was given Y in place of Ho"], "other_endings": ["in the same DFT with Ho₂O₃ ending in O, Ho₂ at 1.3 Å, Ho₂ at 1.6 Å, O₇ at 2.5 Å (the cut goes through a plane of O₈, and leaves it partly filled, with O), which ranks 0.14 J/m² behind: valence offset −1.53 eV, conduction offset −3.87 eV, dipole +2.42 eV and work of separation 1.21 J/m², with a bare ionisation energy of 5.51 eV for Ho₂O₃ and Mo–O nearest across (its joined cell's furthest atom, of O, moved 1.54 Å; less sure, for a field in a slab, next to no gap in the joined cell, states deep in a bare slab's gap, a rearranged joined cell, a rearranged bare slab and an unsettled relaxation)"], "bonding": "shortest distance across 1.78 Å (Mo–O, the film's atom first); contacts within 1.17 times their covalent radii and 0.7 Å of both atoms' shortest: Mo–O 1.8 per nm² at 1.78–1.82 Å, O–Ho 6.3 per nm² at 2.17–2.78 Å", "structure": {"cell_A": [[10.5, 0.0, 0.0], [0.0, 10.5, 0.0], [0.0, 0.0, 57.6]], "symbols": "O O Ho Ho Ho Ho O O O O O O O O O O Ho Ho Ho Ho Ho Ho Ho Ho O O O O O O O O O O O O Ho Ho Ho Ho Ho Ho Ho Ho O O O O O O O O O O O O Ho Ho Ho Ho Ho Ho Ho Ho O O O O O O O O O O O O Ho Ho Ho Ho Ho Ho Ho Ho O O O O O O O O O O O O Ho Ho Ho Ho Ho Ho Ho Ho O O O O O O O O O O O O Ho Ho Ho Ho Ho Ho Ho Ho O O O O O O O O O O O O Ho Ho Ho Ho Ho Ho Ho Ho O O O O O O O O O O Ho Ho Ho Ho O O O Mo O O O O Mo O O Mo O O O O Mo O O Mo O O O O Mo O O Mo O O O O Mo O O Mo O O O O Mo O O Mo O O O O Mo O O Mo O O O O Mo O O Mo O O O O Mo O O Mo O O O O Mo O O Mo O O O O Mo O O Mo O O O O Mo O O Mo O O O O Mo O O Mo O O O O Mo O O Mo O O O O Mo O O Mo O O O O Mo O O Mo O O O O Mo O O Mo O O O O Mo O O Mo O O O O Mo O O Mo O O O O Mo O O Mo O O O O Mo O O Mo O O O O Mo O O Mo O O O O Mo O O Mo O O O O Mo O O Mo O O O O Mo O", "substrate_atoms": 160, "positions_from_the_learned_potential_A": [[8.85, 6.67, 6.77], [3.6, 9.08, 6.77], [4.66, 7.72, 7.93], [9.91, 8.03, 7.93], [2.77, 10.4, 8.21], [8.02, 5.36, 8.21], [1.24, 8.83, 8.95], [9.36, 3.8, 9.08], [6.49, 6.92, 8.95], [4.11, 1.45, 9.08], [3.59, 6.32, 9.14], [8.84, 9.43, 9.14], [6.58, 4.08, 9.48], [1.33, 1.18, 9.48], [9.35, 6.61, 9.53], [4.09, 9.14, 9.53], [7.81, 7.96, 10.5], [7.98, 2.77, 10.42], [2.74, 2.49, 10.42], [2.55, 7.79, 10.5], [5.15, 0.3, 10.56], [10.4, 4.95, 10.56], [0.03, 10.23, 10.44], [5.27, 5.52, 10.44], [9.38, 1.3, 11.56], [4.13, 3.96, 11.56], [6.36, 9.26, 11.6], [1.11, 6.5, 11.6], [3.66, 1.14, 11.9], [1.59, 9.36, 11.88], [6.84, 6.39, 11.88], [8.91, 4.12, 11.9], [3.96, 6.82, 12.01], [6.53, 1.61, 11.8], [9.21, 8.94, 12.01], [1.27, 3.64, 11.8], [2.63, 5.23, 12.8], [7.88, 0.02, 12.8], [10.2, 2.61, 13.14], [0.32, 7.91, 13.16], [5.57, 7.84, 13.16], [4.94, 2.64, 13.14], [7.87, 5.25, 13.52], [2.62, 0.0, 13.52], [6.51, 3.66, 14.32], [3.98, 8.91, 14.32], [1.26, 1.59, 14.32], [9.23, 6.84, 14.32], [6.84, 9.36, 14.44], [8.91, 1.14, 14.44], [3.66, 4.11, 14.44], [1.59, 6.39, 14.44], [1.14, 9.23, 14.77], [6.39, 6.51, 14.77], [4.11, 1.26, 14.77], [9.36, 3.98, 14.77], [2.62, 2.62, 15.8], [2.62, 7.87, 15.8], [7.87, 7.87, 15.8], [7.87, 2.62, 15.8], [0.0, 5.59, 15.8], [5.25, 10.16, 15.8], [5.25, 4.91, 15.8], [0.0, 0.34, 15.8], [4.11, 6.51, 16.83], [9.36, 9.23, 16.83], [1.14, 3.98, 16.83], [6.39, 1.26, 16.83], [8.91, 6.39, 17.16], [6.84, 4.11, 17.16], [1.59, 1.14, 17.16], [3.66, 9.36, 17.16], [9.23, 1.59, 17.29], [1.26, 6.84, 17.29], [3.98, 3.66, 17.29], [6.51, 8.91, 17.29], [7.87, 0.0, 18.09], [2.62, 5.25, 18.09], [4.91, 7.87, 18.43], [5.59, 2.62, 18.43], [0.34, 2.62, 18.43], [10.16, 7.87, 18.43], [2.62, 0.0, 18.77], [7.87, 5.25, 18.77], [1.26, 8.91, 19.57], [9.23, 3.66, 19.57], [6.51, 6.84, 19.57], [3.98, 1.59, 19.57], [1.59, 4.11, 19.69], [3.66, 6.39, 19.69], [8.91, 9.36, 19.69], [6.84, 1.14, 19.69], [6.39, 3.98, 20.02], [1.14, 1.26, 20.02], [9.36, 6.51, 20.02], [4.11, 9.23, 20.02], [7.87, 7.87, 21.05], [7.87, 2.62, 21.05], [2.62, 2.62, 21.05], [2.62, 7.87, 21.05], [5.25, 0.34, 21.05], [0.0, 4.91, 21.05], [0.0, 10.16, 21.05], [5.25, 5.59, 21.05], [9.36, 1.26, 22.08], [4.11, 3.98, 22.08], [6.39, 9.23, 22.08], [1.14, 6.51, 22.08], [3.66, 1.14, 22.41], [1.59, 9.36, 22.41], [6.84, 6.39, 22.41], [8.91, 4.11, 22.41], [3.98, 6.84, 22.54], [6.51, 1.59, 22.54], [9.23, 8.91, 22.54], [1.26, 3.66, 22.54], [2.64, 5.22, 23.35], [7.88, 0.02, 23.36], [10.18, 2.6, 23.72], [0.31, 7.87, 23.73], [5.55, 7.89, 23.73], [4.93, 2.64, 23.7], [7.89, 5.26, 24.07], [2.64, 10.48, 24.07], [6.55, 3.67, 24.81], [4.0, 8.91, 25.09], [1.3, 1.58, 24.81], [9.25, 6.83, 25.08], [6.83, 9.39, 24.98], [8.91, 1.15, 24.96], [3.66, 4.1, 24.95], [1.6, 6.37, 24.97], [1.14, 9.2, 25.28], [6.38, 6.55, 25.25], [4.16, 1.26, 25.29], [9.42, 3.98, 25.31], [2.7, 2.57, 26.39], [2.52, 7.74, 26.44], [7.74, 7.97, 26.44], [7.9, 2.66, 26.37], [0.14, 5.54, 26.37], [5.37, 10.23, 26.38], [5.23, 4.97, 26.36], [10.47, 0.26, 26.38], [3.95, 6.42, 27.38], [9.15, 9.31, 27.31], [1.26, 3.97, 27.5], [6.42, 1.35, 27.5], [6.92, 4.23, 27.59], [1.58, 1.13, 27.59], [9.22, 1.62, 27.9], [1.22, 6.71, 27.78], [4.1, 3.61, 27.83], [6.43, 9.02, 27.78], [7.84, 10.42, 28.72], [2.69, 5.27, 28.75], [5.87, 3.02, 28.98], [0.46, 2.44, 28.88], [2.36, 3.27, 30.25], [6.8, 1.27, 30.35], [5.98, 5.8, 50.83], [6.01, 5.77, 49.17], [7.3, 4.57, 48.83], [4.62, 4.59, 48.64], [8.58, 3.26, 46.67], [5.92, 3.31, 46.51], [7.13, 2.04, 46.17], [7.17, 2.01, 44.5], [7.17, 4.63, 43.88], [7.14, 4.66, 42.21], [8.49, 3.22, 41.88], [5.93, 3.2, 41.68], [7.26, 4.53, 39.75], [4.72, 4.52, 39.56], [6.04, 3.06, 39.23], [6.01, 3.08, 37.56], [6.01, 5.71, 36.93], [6.07, 5.67, 35.27], [7.38, 4.46, 34.94], [4.74, 4.52, 34.61], [8.78, 3.33, 32.75], [5.99, 2.99, 32.59], [7.35, 2.35, 31.73], [7.56, 3.62, 30.54], [0.73, 5.8, 50.83], [0.76, 5.77, 49.17], [2.05, 4.57, 48.83], [9.87, 4.59, 48.64], [3.33, 3.26, 46.67], [0.67, 3.31, 46.51], [1.88, 2.04, 46.17], [1.92, 2.01, 44.5], [1.92, 4.63, 43.88], [1.89, 4.66, 42.21], [3.24, 3.22, 41.88], [0.68, 3.2, 41.68], [2.01, 4.53, 39.75], [9.97, 4.52, 39.56], [0.79, 3.06, 39.23], [0.76, 3.08, 37.56], [0.76, 5.71, 36.93], [0.84, 5.69, 35.27], [2.17, 4.5, 34.94], [9.97, 4.53, 34.76], [3.46, 3.3, 32.74], [0.84, 2.92, 32.59], [2.01, 2.11, 31.59], [1.06, 1.1, 30.51], [3.35, 3.18, 50.83], [3.39, 3.15, 49.17], [4.67, 1.94, 48.83], [1.99, 1.97, 48.64], [5.95, 0.63, 46.67], [3.3, 0.69, 46.51], [4.51, 9.92, 46.17], [4.55, 9.88, 44.5], [4.55, 2.0, 43.88], [4.52, 2.03, 42.21], [5.86, 0.59, 41.88], [3.31, 0.57, 41.68], [4.64, 1.9, 39.75], [2.09, 1.9, 39.56], [3.41, 0.43, 39.23], [3.38, 0.46, 37.56], [3.38, 3.09, 36.93], [3.37, 3.01, 35.27], [4.73, 1.89, 34.88], [2.06, 1.79, 34.89], [5.85, 0.44, 32.76], [3.17, 0.8, 32.29], [4.51, 9.99, 32.18], [4.68, 9.94, 30.49], [5.98, 0.55, 50.83], [6.01, 0.52, 49.17], [7.3, 9.82, 48.83], [4.62, 9.84, 48.64], [8.58, 8.51, 46.67], [5.92, 8.56, 46.51], [7.13, 7.29, 46.17], [7.17, 7.26, 44.5], [7.17, 9.88, 43.88], [7.14, 9.91, 42.21], [8.49, 8.47, 41.88], [5.93, 8.45, 41.68], [7.26, 9.78, 39.75], [4.72, 9.77, 39.56], [6.04, 8.31, 39.23], [6.01, 8.33, 37.56], [6.01, 0.46, 36.93], [6.03, 0.46, 35.27], [7.14, 9.62, 34.92], [4.48, 9.78, 34.69], [8.42, 8.51, 32.73], [5.67, 8.33, 32.48], [7.06, 7.29, 32.14], [7.14, 7.39, 30.46], [8.6, 3.18, 50.83], [8.64, 3.15, 49.17], [9.92, 1.94, 48.83], [7.24, 1.97, 48.64], [0.7, 0.63, 46.67], [8.55, 0.69, 46.51], [9.76, 9.92, 46.17], [9.8, 9.88, 44.5], [9.8, 2.0, 43.88], [9.77, 2.03, 42.21], [0.61, 0.59, 41.88], [8.56, 0.57, 41.68], [9.89, 1.9, 39.75], [7.34, 1.9, 39.56], [8.66, 0.43, 39.23], [8.63, 0.46, 37.56], [8.63, 3.09, 36.93], [8.67, 3.05, 35.27], [9.99, 1.88, 34.88], [7.33, 1.81, 34.88], [0.5, 0.19, 32.79], [8.41, 0.84, 32.46], [9.54, 9.97, 32.19], [9.4, 9.93, 30.45], [0.73, 0.55, 50.83], [0.76, 0.52, 49.17], [2.05, 9.82, 48.83], [9.87, 9.84, 48.64], [3.33, 8.51, 46.67], [0.67, 8.56, 46.51], [1.88, 7.29, 46.17], [1.92, 7.26, 44.5], [1.92, 9.88, 43.88], [1.89, 9.91, 42.21], [3.24, 8.47, 41.88], [0.68, 8.45, 41.68], [2.01, 9.78, 39.75], [9.97, 9.77, 39.56], [0.79, 8.31, 39.23], [0.76, 8.33, 37.56], [0.76, 0.46, 36.93], [0.74, 0.42, 35.26], [1.92, 9.63, 34.93], [9.69, 9.79, 34.78], [3.09, 8.58, 32.6], [0.42, 8.22, 32.0], [1.89, 7.3, 32.11], [2.22, 6.89, 30.47], [3.35, 8.43, 50.83], [3.39, 8.4, 49.17], [4.67, 7.19, 48.83], [1.99, 7.22, 48.64], [5.95, 5.88, 46.67], [3.3, 5.94, 46.51], [4.51, 4.67, 46.17], [4.55, 4.63, 44.5], [4.55, 7.25, 43.88], [4.52, 7.28, 42.21], [5.86, 5.84, 41.88], [3.31, 5.82, 41.68], [4.64, 7.15, 39.75], [2.09, 7.15, 39.56], [3.41, 5.68, 39.23], [3.38, 5.71, 37.56], [3.38, 8.34, 36.93], [3.43, 8.32, 35.27], [4.7, 7.12, 34.92], [2.01, 7.14, 34.63], [6.24, 5.67, 32.62], [3.55, 5.99, 32.53], [4.58, 4.61, 32.32], [4.72, 4.49, 30.55], [8.6, 8.43, 50.83], [8.64, 8.4, 49.17], [9.92, 7.19, 48.83], [7.24, 7.22, 48.64], [0.7, 5.88, 46.67], [8.55, 5.94, 46.51], [9.76, 4.67, 46.17], [9.8, 4.63, 44.5], [9.8, 7.25, 43.88], [9.77, 7.28, 42.21], [0.61, 5.84, 41.88], [8.56, 5.82, 41.68], [9.89, 7.15, 39.75], [7.34, 7.15, 39.56], [8.66, 5.68, 39.23], [8.63, 5.71, 37.56], [8.63, 8.34, 36.93], [8.65, 8.29, 35.27], [9.94, 7.1, 34.89], [7.27, 7.06, 34.67], [0.9, 5.64, 32.68], [8.79, 5.97, 32.08], [9.92, 4.66, 32.1], [10.24, 4.29, 30.43]], "relaxed_positions_A": [[8.85, 6.67, 6.77], [3.6, 9.08, 6.77], [4.66, 7.72, 7.93], [9.91, 8.03, 7.93], [2.77, 10.4, 8.21], [8.02, 5.36, 8.21], [1.24, 8.83, 8.95], [9.36, 3.8, 9.08], [6.49, 6.92, 8.95], [4.11, 1.45, 9.08], [3.59, 6.32, 9.14], [8.84, 9.43, 9.14], [6.58, 4.08, 9.48], [1.33, 1.18, 9.48], [9.35, 6.61, 9.53], [4.09, 9.14, 9.53], [7.81, 7.96, 10.5], [7.98, 2.77, 10.42], [2.74, 2.49, 10.42], [2.55, 7.79, 10.5], [5.15, 0.3, 10.56], [10.4, 4.95, 10.56], [0.03, 10.23, 10.44], [5.27, 5.52, 10.44], [9.38, 1.3, 11.56], [4.13, 3.96, 11.56], [6.36, 9.26, 11.6], [1.11, 6.5, 11.6], [3.66, 1.14, 11.9], [1.59, 9.36, 11.88], [6.84, 6.39, 11.88], [8.91, 4.12, 11.9], [3.96, 6.82, 12.01], [6.53, 1.61, 11.8], [9.21, 8.94, 12.01], [1.27, 3.64, 11.8], [2.63, 5.23, 12.8], [7.88, 0.02, 12.8], [10.2, 2.61, 13.14], [0.32, 7.91, 13.16], [5.57, 7.84, 13.16], [4.94, 2.64, 13.14], [7.87, 5.25, 13.52], [2.62, 0.0, 13.52], [6.51, 3.66, 14.32], [3.98, 8.91, 14.32], [1.26, 1.59, 14.32], [9.23, 6.84, 14.32], [6.84, 9.36, 14.44], [8.91, 1.14, 14.44], [3.66, 4.11, 14.44], [1.59, 6.39, 14.44], [1.14, 9.23, 14.77], [6.39, 6.51, 14.77], [4.11, 1.26, 14.77], [9.36, 3.98, 14.77], [2.62, 2.62, 15.8], [2.62, 7.87, 15.8], [7.87, 7.87, 15.8], [7.87, 2.62, 15.8], [0.0, 5.59, 15.8], [5.25, 10.16, 15.8], [5.25, 4.91, 15.8], [0.0, 0.34, 15.8], [4.11, 6.51, 16.83], [9.36, 9.23, 16.83], [1.14, 3.98, 16.83], [6.39, 1.26, 16.83], [8.91, 6.39, 17.16], [6.84, 4.11, 17.16], [1.59, 1.14, 17.16], [3.66, 9.36, 17.16], [9.23, 1.59, 17.29], [1.26, 6.84, 17.29], [3.98, 3.66, 17.29], [6.51, 8.91, 17.29], [7.87, 0.0, 18.09], [2.62, 5.25, 18.09], [4.91, 7.87, 18.43], [5.59, 2.62, 18.43], [0.34, 2.62, 18.43], [10.16, 7.87, 18.43], [2.62, 0.0, 18.77], [7.87, 5.25, 18.77], [1.26, 8.91, 19.57], [9.23, 3.66, 19.57], [6.51, 6.84, 19.57], [3.98, 1.59, 19.57], [1.59, 4.11, 19.69], [3.66, 6.39, 19.69], [8.91, 9.36, 19.69], [6.84, 1.14, 19.69], [6.39, 3.98, 20.02], [1.14, 1.26, 20.02], [9.36, 6.51, 20.02], [4.11, 9.23, 20.02], [7.87, 7.87, 21.05], [7.87, 2.62, 21.05], [2.62, 2.62, 21.05], [2.62, 7.87, 21.05], [5.25, 0.34, 21.05], [0.0, 4.91, 21.05], [0.0, 10.16, 21.05], [5.25, 5.59, 21.05], [9.36, 1.26, 22.08], [4.11, 3.98, 22.08], [6.39, 9.23, 22.08], [1.14, 6.51, 22.08], [3.66, 1.14, 22.41], [1.59, 9.36, 22.41], [6.84, 6.39, 22.41], [8.91, 4.11, 22.41], [3.98, 6.84, 22.54], [6.51, 1.59, 22.54], [9.23, 8.91, 22.54], [1.26, 3.66, 22.54], [2.64, 5.22, 23.31], [7.89, 0.03, 23.31], [10.18, 2.61, 23.68], [0.32, 7.89, 23.69], [5.56, 7.88, 23.68], [4.92, 2.64, 23.67], [7.9, 5.27, 24.04], [2.64, 10.49, 24.05], [6.54, 3.69, 24.74], [4.01, 8.92, 25.03], [1.3, 1.57, 24.76], [9.26, 6.84, 25.01], [6.85, 9.39, 24.92], [8.91, 1.15, 24.91], [3.65, 4.11, 24.91], [1.62, 6.39, 24.92], [1.15, 9.21, 25.25], [6.39, 6.55, 25.22], [4.15, 1.27, 25.25], [9.42, 3.99, 25.28], [2.69, 2.59, 26.32], [2.54, 7.75, 26.36], [7.76, 8.0, 26.33], [7.89, 2.66, 26.26], [0.15, 5.57, 26.28], [5.39, 10.23, 26.29], [5.23, 4.97, 26.27], [10.48, 0.29, 26.3], [3.94, 6.39, 27.28], [9.16, 9.35, 27.19], [1.29, 4.03, 27.39], [6.43, 1.35, 27.39], [6.89, 4.2, 27.51], [1.53, 1.2, 27.55], [9.19, 1.64, 27.79], [1.25, 6.72, 27.71], [4.09, 3.6, 27.74], [6.46, 9.04, 27.69], [7.87, 10.43, 28.57], [2.7, 5.28, 28.63], [5.84, 2.98, 28.83], [0.38, 2.55, 28.72], [2.28, 3.16, 30.14], [6.72, 1.19, 30.2], [5.91, 5.7, 50.58], [5.95, 5.67, 48.92], [7.23, 4.46, 48.59], [4.55, 4.49, 48.4], [8.51, 3.16, 46.43], [5.86, 3.21, 46.26], [7.07, 1.94, 45.92], [7.11, 1.9, 44.25], [7.11, 4.52, 43.63], [7.08, 4.55, 41.96], [8.42, 3.11, 41.63], [5.86, 3.09, 41.44], [7.2, 4.42, 39.5], [4.65, 4.42, 39.31], [5.97, 2.95, 38.98], [5.94, 2.98, 37.31], [5.94, 5.61, 36.68], [6.04, 5.56, 35.02], [7.32, 4.33, 34.72], [4.66, 4.46, 34.43], [8.72, 3.17, 32.64], [5.92, 2.93, 32.4], [7.29, 2.26, 31.56], [7.55, 3.52, 30.39], [0.66, 5.7, 50.58], [0.7, 5.67, 48.92], [1.98, 4.46, 48.59], [9.8, 4.49, 48.4], [3.26, 3.16, 46.43], [0.61, 3.21, 46.26], [1.82, 1.94, 45.92], [1.86, 1.9, 44.25], [1.86, 4.52, 43.63], [1.83, 4.55, 41.96], [3.17, 3.11, 41.63], [0.62, 3.09, 41.44], [1.95, 4.42, 39.5], [9.9, 4.42, 39.31], [0.72, 2.95, 38.98], [0.69, 2.98, 37.31], [0.69, 5.61, 36.68], [0.78, 5.58, 35.01], [2.08, 4.36, 34.74], [9.89, 4.5, 34.44], [3.38, 3.19, 32.61], [0.8, 2.97, 32.51], [1.81, 2.03, 31.44], [0.63, 1.23, 30.41], [3.29, 3.07, 50.58], [3.32, 3.04, 48.92], [4.61, 1.84, 48.59], [1.93, 1.86, 48.4], [5.89, 0.53, 46.43], [3.23, 0.58, 46.26], [4.44, 9.81, 45.92], [4.48, 9.78, 44.25], [4.48, 1.9, 43.63], [4.45, 1.93, 41.96], [5.8, 0.49, 41.63], [3.24, 0.47, 41.44], [4.57, 1.8, 39.5], [2.03, 1.79, 39.31], [3.34, 0.33, 38.98], [3.32, 0.35, 37.31], [3.32, 2.98, 36.68], [3.34, 2.89, 35.02], [4.8, 1.88, 34.69], [2.12, 1.61, 34.63], [5.73, 0.36, 32.61], [3.08, 0.7, 31.87], [4.43, 9.89, 31.96], [4.7, 9.73, 30.31], [5.91, 0.45, 50.58], [5.95, 0.42, 48.92], [7.23, 9.71, 48.59], [4.55, 9.74, 48.4], [8.51, 8.4, 46.43], [5.86, 8.46, 46.26], [7.07, 7.19, 45.92], [7.11, 7.15, 44.25], [7.11, 9.77, 43.63], [7.08, 9.8, 41.96], [8.42, 8.36, 41.63], [5.86, 8.34, 41.44], [7.2, 9.67, 39.5], [4.65, 9.67, 39.31], [5.97, 8.2, 38.98], [5.94, 8.23, 37.31], [5.94, 0.36, 36.68], [5.95, 0.33, 35.02], [7.06, 9.49, 34.7], [4.36, 9.77, 34.52], [8.42, 8.42, 32.65], [5.68, 8.28, 32.35], [7.02, 7.18, 32.07], [7.13, 7.21, 30.4], [8.54, 3.07, 50.58], [8.57, 3.04, 48.92], [9.86, 1.84, 48.59], [7.18, 1.86, 48.4], [0.64, 0.53, 46.43], [8.48, 0.58, 46.26], [9.69, 9.81, 45.92], [9.73, 9.78, 44.25], [9.73, 1.9, 43.63], [9.7, 1.93, 41.96], [0.55, 0.49, 41.63], [8.49, 0.47, 41.44], [9.82, 1.8, 39.5], [7.28, 1.79, 39.31], [8.59, 0.33, 38.98], [8.56, 0.35, 37.31], [8.57, 2.98, 36.68], [8.62, 2.9, 35.02], [10.06, 1.88, 34.7], [7.36, 1.64, 34.64], [0.49, 0.18, 32.66], [8.36, 0.73, 32.26], [9.52, 9.88, 32.06], [9.34, 9.76, 30.34], [0.66, 0.45, 50.58], [0.7, 0.42, 48.92], [1.98, 9.71, 48.59], [9.8, 9.74, 48.4], [3.26, 8.4, 46.43], [0.61, 8.46, 46.26], [1.82, 7.19, 45.92], [1.86, 7.15, 44.25], [1.86, 9.77, 43.63], [1.83, 9.8, 41.96], [3.17, 8.36, 41.63], [0.62, 8.34, 41.44], [1.95, 9.67, 39.5], [9.9, 9.67, 39.31], [0.72, 8.2, 38.98], [0.69, 8.23, 37.31], [0.69, 0.36, 36.68], [0.69, 0.3, 35.02], [1.82, 9.47, 34.72], [9.59, 9.79, 34.55], [3.1, 8.5, 32.48], [0.44, 8.21, 31.96], [1.84, 7.19, 32.07], [2.14, 6.74, 30.42], [3.29, 8.32, 50.58], [3.32, 8.29, 48.92], [4.61, 7.09, 48.59], [1.93, 7.11, 48.4], [5.89, 5.78, 46.43], [3.23, 5.83, 46.26], [4.44, 4.56, 45.92], [4.48, 4.53, 44.25], [4.48, 7.15, 43.63], [4.45, 7.18, 41.96], [5.8, 5.74, 41.63], [3.24, 5.72, 41.44], [4.57, 7.05, 39.5], [2.03, 7.04, 39.31], [3.34, 5.58, 38.98], [3.32, 5.6, 37.31], [3.32, 8.23, 36.68], [3.39, 8.22, 35.02], [4.7, 7.06, 34.7], [2.01, 7.01, 34.34], [6.13, 5.59, 32.56], [3.49, 5.89, 32.37], [4.5, 4.51, 32.17], [4.65, 4.42, 30.41], [8.54, 8.32, 50.58], [8.57, 8.29, 48.92], [9.86, 7.09, 48.59], [7.18, 7.11, 48.4], [0.64, 5.78, 46.43], [8.48, 5.83, 46.26], [9.69, 4.56, 45.92], [9.73, 4.53, 44.25], [9.73, 7.15, 43.63], [9.7, 7.18, 41.96], [0.55, 5.74, 41.63], [8.49, 5.72, 41.44], [9.82, 7.05, 39.5], [7.28, 7.04, 39.31], [8.59, 5.58, 38.98], [8.56, 5.6, 37.31], [8.57, 8.23, 36.68], [8.63, 8.21, 35.02], [9.98, 7.1, 34.68], [7.27, 6.96, 34.44], [0.85, 5.6, 32.62], [8.72, 5.86, 32.09], [9.86, 4.54, 32.08], [10.18, 4.26, 30.4]], "largest_force_eV_per_A": 0.039}, "notes_on_the_results": {"warnings": ["Ho₂O₃'s bare levels, and so the dipole, are those of its partly filled plane, and may be far from a real surface's. So may the line-up, where the crystals hardly bond.", "The joined cell has rearranged, moving an atom of O in MoO₃ by 1.7 Å, and another search could end elsewhere."]}, "run_times": ["structure search with the learned potential PET-MAD and D3 (352 atoms): 2,232 s on 16 vCPUs (AMD EPYC).", "r²SCAN+rVV10 potentials and edges of a bulk crystal in our DFT code, 2 runs (16 to 40 atoms): 6 to 13 s each on 16 vCPUs (AMD EPYC, Intel Xeon).", "HSE06 band edges of a bulk crystal in our DFT code (40 atoms): 229 s on 60 vCPUs (Intel Xeon).", "HSE06 band edges of a bulk crystal in our DFT code (16 atoms): 13 s on 16 vCPUs (Intel Xeon).", "r²SCAN+rVV10 relaxation of a slab in our DFT code, 8 runs (160 to 352 atoms): 256 to 4,373 s each on 16 vCPUs (AMD EPYC, Intel Xeon).", "r²SCAN+rVV10 single point of a slab in our DFT code, 5 runs (160 to 352 atoms): 80 to 1,616 s each on 16 vCPUs (Intel Xeon)."]}